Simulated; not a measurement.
{"series": "Adsorption of the methylaluminium chlorides on bare bixbyite Y₂O₃(111)", "what_changes": "the number of Cl", "about": "These values are gathered from the members' own records, and the series may have further members that aren't given here. A pair of members is compared in the methods that have both. The methods disagree on it if two put it in opposite orders, each by more than any stated margin, and it's otherwise too close to tell if one is within that margin. Signs are counted likewise. A percentage is null where the mean size is within the margin. Agreement between methods doesn't show that they're right.", "quantities": [{"quantity": "adsorption energy, in eV", "methods_and_checks": ["Plane-wave PAW DFT, with one adsorbate in a periodic slab's cell. A learned potential proposed the poses, r²SCAN+rVV10 relaxed the best, and the other functionals took its lowest structure, which they relaxed again on metals and left as it was elsewhere, so another form may be lower in them. Each value is for the lowest structure found in which the adsorbate stays whole, counted from the clean slab and the free adsorbate, and is negative for binding. A member that reacted in every start, or in effect in its lowest structure, is missing. Reactions weren't searched for and no barrier was calculated, so a member with no remark on a lower product may be only metastable too. Members can also differ in their cell, as each one's coverage shows, and unlike surfaces in their slab's thickness and in how fully they're ended."], "members": [{"member": "AlMe3", "note": "0.5 per nm²; Al bonded to the surface's O at 1.80 Å; counted from the monomer, though its vapour can be largely dimers; its class is unchecked against measurements", "r²SCAN+rVV10": -2.93, "rev-vdW-DF2": -2.55, "RPBE-D3": -2.46, "HSE06-D3": -3.09, "ωB97M-V": -2.95}, {"member": "AlMe2Cl", "note": "0.5 per nm²; Al bonded to the surface's O at 1.77 Å, with 1 Al–Cl bond much stretched; counted from the monomer, though its vapour can be largely dimers; its class is unchecked against measurements; its own record has a doubt", "r²SCAN+rVV10": -3.6, "rev-vdW-DF2": -3.24, "RPBE-D3": -3.1, "HSE06-D3": -3.78, "ωB97M-V": -3.75}, {"member": "AlCl3", "note": "0.5 per nm²; Al bonded to the surface's O at 1.73 Å; counted from the monomer, though its vapour can be largely dimers; the search also met a lower product of a reaction, at -4.56 eV in r²SCAN+rVV10; its class is unchecked against measurements", "r²SCAN+rVV10": -4.09, "rev-vdW-DF2": -3.7, "RPBE-D3": -3.59, "HSE06-D3": -4.34, "ωB97M-V": -4.16}], "agreement": {"margin": 0.05, "all methods": {"on_each_member's_sign": {"agree": 3, "disagree": 0}, "on_each_pair's_order": {"agree": 3, "disagree": 0}}, "rev-vdW-DF2 against r²SCAN+rVV10": {"on_each_member's_sign": {"agree": 3, "disagree": 0}, "on_each_pair's_order": {"agree": 3, "disagree": 0}, "mean_difference": 0.377, "mean_absolute_difference_as_percent_of_the_mean_size": 10.6, "mean_absolute_difference_in_changes_between_members_as_percent_of_their_mean_size": 2.6}, "RPBE-D3 against r²SCAN+rVV10": {"on_each_member's_sign": {"agree": 3, "disagree": 0}, "on_each_pair's_order": {"agree": 3, "disagree": 0}, "mean_difference": 0.49, "mean_absolute_difference_as_percent_of_the_mean_size": 13.8, "mean_absolute_difference_in_changes_between_members_as_percent_of_their_mean_size": 2.6}, "HSE06-D3 against r²SCAN+rVV10": {"on_each_member's_sign": {"agree": 3, "disagree": 0}, "on_each_pair's_order": {"agree": 3, "disagree": 0}, "mean_difference": -0.197, "mean_absolute_difference_as_percent_of_the_mean_size": 5.6, "mean_absolute_difference_in_changes_between_members_as_percent_of_their_mean_size": 7.8}, "ωB97M-V against r²SCAN+rVV10": {"on_each_member's_sign": {"agree": 3, "disagree": 0}, "on_each_pair's_order": {"agree": 3, "disagree": 0}, "mean_difference": -0.08, "mean_absolute_difference_as_percent_of_the_mean_size": 2.3, "mean_absolute_difference_in_changes_between_members_as_percent_of_their_mean_size": 11.2}}}]}